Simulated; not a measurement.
{"formula": "K4HfSb2F14", "space_group": "P-1", "property": "orbital make-up of the electronic states", "method": {"name": "r²SCAN, with Löwdin's projections of the states", "program": "our DFT code", "known_error": "In our tests on 61 crystals, our DFT code and VASP agreed within 0.05 eV on a centre and 1 point on a share nine times in ten, but another choice of orbitals often changes a share by 10 to 60% of itself, and typically moves a centre by 0.1 eV, or by 0.3 for an early metal's d and 0.7 for a metal's p."}, "notes": ["Our DFT code projects the states on free atoms' orbitals, made orthogonal by Löwdin's method, and our own script averages over energy, so counts and shares are approximate.", "A shell's centre is the mean energy of the middle 80% of its filled states, over all its element's atoms, and its marks are the means around their 10% and 90% points. Its count includes its share of the bonds, so a formally empty shell has one too.", "What a shell has below the lowest energy that is counted, as in the 2s bands of N, O and F, is left out, so its count can be short.", "Energies are from the valence-band top, and states are counted down to −12 eV, or −17 for K 3p and Sb 5s. A shell may have gaps between its marks, so its centre is a mean and needn't be a level. Weight in a distant band can pull a mark far out, and the centre too.", "The shares of the highest filled and the lowest empty state are means over any states that are degenerate with them. Those within 0.3 eV can differ, since a flatter band nearby can outweigh that state.", "The rest of the states lies in shells that aren't named, such as most elements' outer s, or in no orbital, as between the atoms. Most metals' empty p shells aren't projected on, so their neighbours' counts and shares take in part of that weight.", "These states are calculated without spin–orbit coupling, which would split Hf 5d and Sb 5p.", "The remaining notes are on the crystal's structure and ground state.", "The gap of a halide in r²SCAN is typically 25 to 35% too narrow, by our tests."], "structure": {"cell": {"a": 6.73, "b": 7.464, "c": 7.608, "alpha": 92.51, "beta": 91.84, "gamma": 115.88}, "sites": [["K", "2i", 0.15, 0.2684, 0.583], ["K", "2i", 0.2857, 0.5538, 0.1435], ["Hf", "1a", 0, 0, 0], ["Sb", "2i", 0.3964, 0.813, 0.6885], ["F", "2i", 0.0636, 0.7685, 0.054], ["F", "2i", 0.0796, 0.6235, 0.6714], ["F", "2i", 0.1517, 0.1404, 0.2313], ["F", "2i", 0.2769, 0.9368, 0.4948], ["F", "2i", 0.283, 0.1303, 0.8775], ["F", "2i", 0.4019, 0.5722, 0.813], ["F", "2i", 0.4295, 0.6619, 0.4841]], "relaxed_in": "r²SCAN", "starting_structure": "a guess, made by putting other elements into another crystal's structure, and relaxing or resizing it with learned potentials"}, "values": {"filled_shells": {"K 3p": {"electrons_per_atom": 6.0, "centre_eV": -10.7, "lower_mark_eV": -10.8, "upper_mark_eV": -10.6}, "Hf 5d": {"electrons_per_atom": 1.5, "centre_eV": -3.95, "lower_mark_eV": -4.4, "upper_mark_eV": -3.5}, "Sb 5s": {"electrons_per_atom": 1.6, "centre_eV": -4.92, "lower_mark_eV": -8.0, "upper_mark_eV": -0.1}, "Sb 5p": {"electrons_per_atom": 1.2, "centre_eV": -3.41, "lower_mark_eV": -4.7, "upper_mark_eV": -0.2}, "F 2p": {"electrons_per_atom": 5.6, "centre_eV": -2.95, "lower_mark_eV": -4.5, "upper_mark_eV": -1.9}}, "shares_within_0.3_eV_of_the_valence_band_top_percent": {"F 2p": 52, "Sb 5s": 30, "Sb 5p": 15, "the rest": 3}, "shares_within_0.3_eV_of_the_conduction_band_bottom_percent": {"Sb 5p": 69, "F 2p": 13, "Hf 5d": 1, "Sb 5s": 1, "the rest": 16}, "shares_of_the_highest_filled_state_percent": {"F 2p": 51, "Sb 5s": 32, "Sb 5p": 15, "the rest": 2}, "shares_of_the_lowest_empty_state_percent": {"Sb 5p": 63, "F 2p": 12, "Hf 5d": 2, "the rest": 23}}, "ground_state": {"method": "r²SCAN", "program": "our DFT code", "energy_above_hull_meV_per_atom": 0, "magnetic_order": "none"}, "notes_on_the_results": {"notes": ["The highest energy at which K 3p holds most of the states is −10.58 eV, and the next band begins 0.30 eV above that."]}, "run_times": {"this_property": ["Our DFT code, r²SCAN single point with density of states (21 atoms, 4×4×4 k-mesh, 648-point k-mesh for the density of states): 2.4 min on 16 vCPUs (Intel Xeon)."]}}